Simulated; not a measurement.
{"formula": "RaSc2Si3O10", "space_group": "P2_1/m", "property": "Bader charges", "method": {"name": "r²SCAN, with Bader's analysis of the density", "program": "our DFT code", "known_error": "In our tests on over 100 crystals, our DFT code's and VASP's mean charges of an element differed by 0.01 e in the median, and by about 0.3 e at most, in perchlorates, where our DFT code's match a calculation with all the electrons."}, "notes": ["Sites are numbered by element in the order of the structure's list, and are given only where an element's atoms differ by 0.05 e or more.", "A Bader charge is not an oxidation state: in a salt it's usually smaller, and in an alloy it also counts how the atoms share the space.", "Our own script averages the atoms' charges, and gives any maximum of the density on a bond between two like atoms of a non-metal or metalloid to those atoms.", "The values leave out spin–orbit coupling.", "The remaining notes are on the crystal's structure and ground state.", "Nearly all the compounds of Ra from which the hull is built are copies of like elements' compounds, so a missing competing phase is likelier than usual.", "The gap in r²SCAN is typically 20 to 30% too narrow, by our tests."], "values": {"mean_charges_e": {"Ra": 1.7, "Sc": 2.17, "Si": 3.32, "O": -1.6}, "charges_of_unlike_sites_e": {"O1": -1.59, "O2": -1.58, "O3": -1.57, "O4": -1.57, "O5": -1.57, "O6": -1.71}, "mean_basin_volumes_Å3": {"Ra": 27.0, "Sc": 8.8, "Si": 2.7, "O": 14.9}}, "structure": {"cell": {"a": 5.305, "b": 12.046, "c": 6.641, "beta": 107.67}, "sites": [["Ra", "2e", 0.2365, 0.25, 0.4636], ["Sc", "4f", 0.1509, 0.6016, 0.1789], ["Si", "2e", 0.4302, 0.25, 0.0049], ["Si", "4f", 0.3031, 0.5538, 0.7148], ["O", "2e", 0.1248, 0.25, 0.8584], ["O", "2e", 0.6562, 0.25, 0.8872], ["O", "4f", 0.0968, 0.5432, 0.8555], ["O", "4f", 0.1561, 0.6099, 0.4879], ["O", "4f", 0.4597, 0.0591, 0.7071], ["O", "4f", 0.4645, 0.1429, 0.16]], "relaxed_in": "r²SCAN", "starting_structure": "a guess, made by putting other elements into another crystal's structure, with its cell estimated from like compounds, by learned potentials and a fit to DFT's volumes"}, "ground_state": {"method": "r²SCAN", "program": "our DFT code", "energy_above_hull_meV_per_atom": 0, "magnetic_order": "none"}, "run_times": {"this_property": ["Our DFT code, r²SCAN single point with Bader charges (32 atoms, 96 k-points): 40 s on 16 vCPUs (Intel Xeon)."]}}